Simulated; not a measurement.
{"material": "P6₃/mmc AlTi₄N₃(0001) on P-3m1 Ba₅Ta₄O₁₅(0001)", "family": "metals on semiconductors and insulators", "design": {"substrate": "Ba5Ta4O15", "film": "AlTi4N3", "fit": 1}, "method": "One abrupt interface between two stoichiometric slabs in vacuum, at 0 K, with the film strained to the substrate. Indices are on the axes of each space group's standard setting. Each crystal was relaxed beforehand in r²SCAN+rVV10 in VASP. The learned potential PET-MAD ranked its faces and endings, and with D3 chose the arrangement, and but for magnetic metals and some other magnets set the film's thinning and inner displacements and each slab's far face, which DFT holds as they are. r²SCAN+rVV10 in our DFT code (PAW, 480 eV, dipole correction) relaxed up to 6 Å on each side of the interface, and the same atoms of each slab alone, for up to three pairs of endings. The values are those of the pair with the highest work of separation less the cost of its two cuts, which is the potential's less what the bare slabs gain in DFT. Band edges are those of the unstrained bulk crystals in HSE06, plus any spin–orbit shift from r²SCAN in VASP, lined up by the atoms' potentials in each slab's middle, and followed to the interface along any field there.", "check_against_measurements": {"summary": "The barriers were compared with published measurements on 249 pairs, whatever face was measured and with a pair's two barriers related by its measured gap, and were 0.45 eV off for electrons and 0.53 for holes (root mean square), with the largest misses on wide gaps. Their differences between two substrates under one metal beat predicting none, though for electrons only narrowly without the gaps of over 5 eV, but those between two metals on one substrate didn't: they were 0.44 eV off against 0.38, though 70% of those measured at 0.2 eV or more had the right sign. The works were compared with those of 62 pairs, mostly from liquid drops on ceramics or glass and then raised by 28% (the median by which the solid metals' calculated surface energies exceed their liquids' measured surface tensions), and were 0.76 J/m² too high on average, most of all on nitrides, SiC and diamond, and their differences were worse than predicting none (1.04 against 0.54 J/m²). The dipole is unchecked. Where two metals' barriers were calculated to differ by 0.65 eV or more, the measured difference was typically a third of that, so a ranking of metals is the calculation's, and may not hold in real contacts. The 25 electron barriers that were calculated at 0.6 eV or less, with 1.5 eV or more for holes, were 0.5 eV too low on average. About a fifth of the library was added after this comparison: most of its magnets, ordered alloys and semimetals, every crystal of over 24 atoms, and those with Pr, Nd or a noble gas. Eleven electron barriers with those metals, seven of them Cr's, were then 0.77 eV off, or 0.43 without Cr on BN, which was 2.2 eV too low. Three more were stopped unfinished.", "properties": {"electron barrier": {"bar": "missed, with an error in a change of substrate of 0.63 eV, against a bar of 0.40 and 1.31 for predicting no change", "least_change_taken_as_resolved": "0.65 eV"}, "hole barrier": {"bar": "missed, with an error in a change of substrate of 0.80 eV, against a bar of 0.40 and 1.71 for predicting no change", "least_change_taken_as_resolved": "0.8 eV"}}, "failed": {"a barrier's change between two metals on one substrate": "an error of 0.44 eV, against a bar of 0.40 and 0.38 for predicting no change", "work of separation": "an error in a change of 1.04 J/m², against a bar of 0.45 and 0.54 for predicting no change"}}, "known_limit": "Against measurements of liquid metals on crystals with a gap, this method's works of separation did worse than predicting no change. They are those of ideal, clean faces, and can be many times the measured ones, above all on diamond, SiC and nitrides.", "warnings": ["Nothing tests how far the two crystals would react in time, or whether this interface could be grown. Other faces, endings or oxygen contents can give very different values."], "substrate": {"formula": "Ba5Ta4O15", "space_group": "P-3m1", "lattice_lengths_A": [5.779, 5.779, 11.782], "face": "(0001)", "cells_in_the_ending": 1, "outer_planes_before_relaxing": "Ba, O₃ at 0.5 Å, Ta at 1.4 Å, BaO₃ at 2.8 Å", "on_the_relaxed_bare_face": "each element's outermost atom lies at a depth of 0.0 Å for Ba, 0.3 Å for O and 1.2 Å for Ta", "hse06_gap_eV": 4.35, "r2scan_rvv10_gap_without_spin_orbit_coupling_eV": 3.53, "spin_orbit_coupling_included": true, "bare_ionisation_energy_eV": 5.79, "bare_electron_affinity_eV": 1.44}, "film": {"formula": "AlTi4N3", "space_group": "P6_3/mmc", "lattice_lengths_A": [2.978, 2.978, 23.392], "face": "(0001)", "cells_in_the_ending": 1, "outer_planes_before_relaxing": "Ti, N at 1.2 Å, Ti at 2.4 Å", "on_the_relaxed_bare_face": "each element's outermost atom lies at a depth of 0.0 Å for Ti, 1.2 Å for N and 9.6 Å for Al", "note": "The lattice lengths are the unstrained crystal's, and the bare levels the strained film's.", "bare_work_function_eV": 4.93}, "fit": "4 cells of AlTi₄N₃(0001) on 1 of Ba₅Ta₄O₁₅(0001), with [2-1-10] along [11-20], in 28.9 Å² and 80 atoms; the film is strained by −3.0% and −3.0% in the plane and +2.0% along its normal", "values": {"electron_barrier_eV": 0.37, "hole_barrier_eV": 3.98, "work_of_separation_J_per_m2": 1.6, "shortest_distance_across_A": 2.03, "interface_dipole_eV": 3.12}, "standard_errors": {}, "definitions": {"electron_barrier_eV": "The substrate's conduction edge less the Fermi level.", "hole_barrier_eV": "The Fermi level less the substrate's valence edge.", "work_of_separation_J_per_m2": "The energy to part the interface into two relaxed slabs, with the film still strained.", "shortest_distance_across_A": "The shortest distance between an atom of the substrate and one of the film.", "interface_dipole_eV": "How far joining raises the film's levels against the substrate's, from where a common vacuum level puts them."}, "search": ["the learned potential PET-MAD, with D3's dispersion, relaxed 32 placings of 2 pairs of endings, and has a work of separation of 2.05 J/m² for this one", "Ba₅Ta₄O₁₅ ends, before relaxing and in one cell of its face, in Ba, O₃ at 0.5 Å, Ta at 1.4 Å, BaO₃ at 2.8 Å", "AlTi₄N₃ ends, before relaxing and in one cell of its face, in Ti, N at 1.2 Å, Ti at 2.4 Å"], "other_endings": [], "bonding": "shortest distance across 2.03 Å (Ti–O, the film's atom first); contacts within 1.17 times their covalent radii and 0.7 Å of both atoms' shortest: Ti–O 10.4 per nm² at 2.03–2.04 Å, Ti–Ba 3.5 per nm² at 2.52 Å", "structure": {"cell_A": [[5.779, 0.0, 0.0], [-2.889, 5.005, 0.0], [0.0, 0.0, 46.08]], "symbols": "Ba O O O Ta Ba O O O Ta Ba O O O Ta O O O Ba Ta O O O Ba Ba O O O Ta Ba O O O Ta Ba O O O Ta O O O Ba Ta O O O Ba Al Ti N Ti N Ti N Ti Al Ti N Ti N Ti N Ti Al Ti N Ti N Ti N Ti Al Ti N Ti N Ti N Ti", "substrate_atoms": 48, "positions_from_the_learned_potential_A": [[0.0, 3.34, 6.5], [2.89, 3.37, 6.82], [1.41, 0.82, 6.81], [4.36, 0.81, 6.82], [5.78, 0.0, 7.66], [2.89, 1.67, 8.83], [-0.0, 1.7, 9.13], [1.42, 4.15, 9.13], [-1.41, 4.15, 9.13], [-0.0, 3.34, 10.18], [0.0, 0.0, 11.4], [-1.44, 2.5, 11.4], [1.44, 2.5, 11.4], [2.89, -0.0, 11.4], [2.89, 1.67, 12.63], [2.89, 3.32, 13.65], [1.46, 0.84, 13.65], [4.32, 0.84, 13.65], [-0.0, 3.34, 13.9], [0.0, 0.0, 15.1], [-0.0, 1.64, 15.96], [1.47, 4.18, 15.96], [-1.47, 4.18, 15.96], [2.89, 1.67, 16.49], [-0.0, 3.34, 18.1], [2.89, 3.36, 18.63], [1.42, 0.82, 18.63], [4.36, 0.82, 18.63], [0.0, 0.0, 19.48], [2.89, 1.67, 20.69], [-0.0, 1.68, 20.93], [1.43, 4.16, 20.93], [-1.43, 4.16, 20.93], [-0.0, 3.34, 21.96], [0.0, 0.0, 23.18], [-1.44, 2.5, 23.18], [1.44, 2.5, 23.18], [2.89, -0.0, 23.18], [2.89, 1.67, 24.31], [2.89, 3.34, 25.49], [1.44, 0.83, 25.49], [4.34, 0.83, 25.49], [0.0, 3.34, 25.67], [2.89, 5.0, 26.77], [0.0, 1.61, 27.86], [1.5, 4.2, 27.86], [-1.5, 4.2, 27.86], [2.89, 1.67, 27.62], [1.44, 2.5, 39.58], [1.45, 4.17, 37.33], [2.89, 3.34, 36.15], [1.44, 2.5, 34.92], [1.44, 4.17, 33.66], [2.89, 3.38, 32.38], [1.43, 2.51, 31.19], [1.43, 4.16, 29.85], [4.33, 2.5, 39.58], [-1.44, 4.17, 37.33], [0.0, 3.34, 36.15], [4.33, 2.5, 34.92], [-1.44, 4.17, 33.66], [-0.0, 3.34, 32.36], [-1.43, 2.51, 31.19], [-1.43, 4.16, 29.86], [-0.0, 5.0, 39.58], [2.89, 1.67, 37.33], [4.33, 0.84, 36.15], [2.89, 0.0, 34.92], [2.89, 1.67, 33.64], [4.37, 0.81, 32.38], [-0.0, 4.99, 31.19], [2.89, 1.67, 30.2], [2.89, 5.0, 39.58], [0.0, 1.67, 37.33], [1.45, 0.84, 36.15], [5.78, 0.0, 34.92], [0.0, 1.67, 33.66], [1.41, 0.81, 32.38], [2.89, 5.0, 31.07], [-0.0, 1.69, 29.85]], "relaxed_positions_A": [[0.0, 3.34, 6.5], [2.89, 3.37, 6.82], [1.41, 0.82, 6.81], [4.36, 0.81, 6.82], [5.78, 0.0, 7.66], [2.89, 1.67, 8.83], [-0.0, 1.7, 9.13], [1.42, 4.15, 9.13], [-1.41, 4.15, 9.13], [-0.0, 3.34, 10.18], [0.0, 0.0, 11.4], [-1.44, 2.5, 11.4], [1.44, 2.5, 11.4], [2.89, 0.0, 11.4], [2.89, 1.67, 12.63], [2.89, 3.32, 13.65], [1.46, 0.84, 13.65], [4.32, 0.84, 13.65], [0.0, 3.34, 13.9], [0.0, 0.0, 15.1], [0.0, 1.64, 15.96], [1.47, 4.18, 15.96], [-1.47, 4.18, 15.96], [2.89, 1.67, 16.49], [0.0, 3.34, 18.1], [2.89, 3.36, 18.63], [1.42, 0.82, 18.63], [4.36, 0.82, 18.63], [0.0, 0.0, 19.48], [2.89, 1.67, 20.69], [0.0, 1.68, 20.93], [1.43, 4.16, 20.93], [-1.43, 4.16, 20.93], [0.0, 3.34, 21.96], [0.0, 0.0, 23.18], [-1.44, 2.5, 23.18], [1.44, 2.5, 23.18], [2.89, 0.0, 23.18], [2.89, 1.67, 24.32], [2.89, 3.34, 25.47], [1.44, 0.83, 25.47], [4.33, 0.84, 25.47], [0.0, 3.34, 25.72], [2.89, 5.0, 26.8], [0.0, 1.59, 27.89], [1.52, 4.21, 27.89], [-1.52, 4.21, 27.89], [2.89, 1.67, 27.68], [1.44, 2.5, 39.6], [1.45, 4.17, 37.36], [2.89, 3.34, 36.17], [1.44, 2.5, 34.95], [1.44, 4.17, 33.69], [2.89, 3.35, 32.4], [1.41, 2.52, 31.2], [1.42, 4.16, 29.92], [4.33, 2.5, 39.6], [-1.44, 4.17, 37.36], [0.0, 3.34, 36.17], [4.33, 2.5, 34.95], [-1.45, 4.17, 33.69], [-0.0, 3.34, 32.41], [-1.41, 2.52, 31.2], [-1.42, 4.16, 29.93], [-0.0, 5.0, 39.6], [2.89, 1.67, 37.36], [4.34, 0.83, 36.17], [2.89, 0.0, 34.95], [2.89, 1.67, 33.68], [4.34, 0.83, 32.4], [-0.0, 4.97, 31.2], [2.89, 1.67, 30.21], [2.89, 5.0, 39.6], [0.0, 1.67, 37.36], [1.45, 0.83, 36.17], [5.78, 0.0, 34.95], [-0.0, 1.67, 33.69], [1.43, 0.83, 32.4], [2.89, 5.01, 31.13], [-0.0, 1.69, 29.92]], "largest_force_eV_per_A": 0.004}, "run_times": ["structure search with the learned potential PET-MAD and D3 (80 atoms): 193 s on 16 vCPUs (AMD EPYC).", "r²SCAN+rVV10 potentials and edges of a bulk crystal in our DFT code (24 atoms): 6 s on 16 vCPUs (AMD EPYC).", "HSE06 band edges of a bulk crystal in our DFT code (24 atoms): 8 s on 60 vCPUs (AMD EPYC).", "r²SCAN+rVV10 relaxation of a slab in our DFT code, 3 runs (32 to 80 atoms): 49 to 460 s each on 16 vCPUs (AMD EPYC, Intel Xeon).", "r²SCAN+rVV10 single point of a slab in our DFT code, 3 runs (32 to 80 atoms): 19 to 202 s each on 16 vCPUs (AMD EPYC, Intel Xeon)."]}